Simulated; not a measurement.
{"property": "nucleation of a metal on a surface: a small cluster, flat against heaped", "metal": "Mo", "atoms": 2, "substrate": "monolayer 1T-HfS₂", "series": ["Mo clusters on monolayer 1T-HfS₂, by the number of atoms", "Clusters of 2 atoms on monolayer 1T-HfS₂, by the metal", "Clusters of 2 Mo atoms, by the substrate"], "slab": "It's one free-standing layer. Its cell has 48 atoms.", "method": "Plane-wave PAW DFT, with a dipole correction, a 2×2 k-mesh and 0.03 eV of Gaussian smearing, from which the energies are extrapolated to none. r²SCAN+rVV10 (cutoff 450 eV) chose the structures. PBEsol (420 eV) and rev-vdW-DF2 (420 eV) relaxed those again wherever they give a value, with no wider search. Each of these has its own lattice constant. HSE06+D3(BJ) (420 eV) gives single points on r²SCAN+rVV10's structures. In the DFT code each final energy had a search for lower electronic states with collinear spins, which doesn't try every magnetic order. There is no spin–orbit, zero-point or thermal term, and no vibrations were calculated. The free atom is in each method's lowest state, which needn't be the real atom's.", "search": "The learned potentials PET-MAD-S v1.6.0 and PET-OMat-S v1.0.0 (with D3) and a third one relaxed 350 random, grown and altered starts, and any that split or came within 4.3 Å of its periodic image was dropped. r²SCAN+rVV10 at 450 eV on a 1×1 k-mesh shifted off Γ began to relax 15 of their low structures, and went on with 5, of which 3 had the full settings. A potential also chose some of the relaxations' steps, but every structure here ends on DFT's own forces (at most 0.06 eV/Å, or 0.08 in the other relaxed methods).", "definitions": "A cluster is heaped if an atom sits on top of others, or stands over 1.2 Å above one and clearly further from the slab, so an upright one counts. Any other is called flat, and can be tilted, puckered or even three-dimensional. Either may be a saddle. One under which a bond of the slab has parted counts apart, as reacted. Reactions, alloying and defects weren't searched for. But for their difference, the energies are of the lower of flat and heaped, and a positive binding is a gain.", "known_errors": "This method missed our own marks against measurements. In r²SCAN+rVV10, dimers' binding on metals had a median error of 47% (0.09 eV; always guessing the measured median gives 34%), too strong in 6 of 14, with the right sign in 10 of 11 changes over 0.1 eV. Lone atoms' binding, nearly all on metals, had a median error of 26% (0.53 eV; always guessing the measured median gives 15%), too strong in 21 of 26, with the right sign in 48 of 62 changes over 0.1 eV. Whether the flat cluster of six is the lower gave the observed wetting in 50 of 59 pairs, and wrongly said 'wets' in 9 and 'does not wet' in 0, while guessing that metals alone are wetted gets 50. No nitride, silica or passivated face was among these. A search of twice the effort from another seed, on 25 random pairs of this sort, ended over 0.1 eV lower for 8 of 129 structures and as much higher for 1 (by at most 1.2 eV, or 11% of that one's binding against free atoms). It found 6 forms that the first hadn't, and missed 3. With a denser mesh (and a metal one layer thicker) or a wider sheet, the binding per atom of 12 clusters of four against free atoms moved by at most 0.09 eV (2%). Heaped less flat moved by at most 0.11 eV (10% of its mean size), but for one case whose new search missed the lowest heap, by 2.0 eV.", "doubts": ["Some of these results are doubtful; see the notes after them."], "energies_eV": {"heaped less flat, for the whole cluster (positive if flat is lower)": {"r²SCAN+rVV10": 0.41, "PBEsol": 0.89, "rev-vdW-DF2": 0.72, "HSE06+D3(BJ)": 0.48}, "binding per atom, against lone adatoms": {"r²SCAN+rVV10": -0.3, "PBEsol": -0.46, "rev-vdW-DF2": -0.3, "HSE06+D3(BJ)": -0.43}, "binding of the last atom, against a lone adatom": {"r²SCAN+rVV10": -0.59, "PBEsol": -0.91, "rev-vdW-DF2": -0.6, "HSE06+D3(BJ)": -0.86}, "energy per atom over the bulk metal": {"r²SCAN+rVV10": 3.21, "PBEsol": 2.94, "rev-vdW-DF2": 2.98}, "binding per atom, against free atoms": {"r²SCAN+rVV10": 2.78, "PBEsol": 4.18, "rev-vdW-DF2": 3.78, "HSE06+D3(BJ)": 2.88}}, "agreement_on_the_sign": {"heaped less flat, for the whole cluster (positive if flat is lower)": "all 4 methods agree", "binding per atom, against lone adatoms": "all 4 methods agree"}, "reacted_over_the_lowest_intact_in_r²SCAN+rVV10_eV": -0.65, "structures_in_r²SCAN+rVV10": {"surface_cell_ang": [[14.53, 0.0], [7.27, 12.59]], "flat": {"shape": "a line", "raised_atoms": 0, "distances_between_neighbours_ang": [2.17], "each_atom's_nearest_in_the_slab_ang": ["S 2.39, S 2.39", "S 2.39, S 2.39"], "heights_over_the_clean_slab's_highest_atom_but_H_ang": [1.25, 1.26], "largest_move_of_a_slab_atom_but_H_ang": 0.42, "bader_charge_e": 1.08, "atoms'_Hirshfeld_moments_muB": [-0.9, 0.9], "moment_of_the_cell_muB": 0.0, "highest_filled_and_lowest_empty_level_on_the_mesh_from_the_vacuum_eV": [-4.74, -4.41], "binding_within_the_cluster_lifted_off_and_frozen_eV": 2.39, "binding_of_that_frozen_cluster_to_the_slab_eV": 3.17, "distance_to_its_periodic_image_ang": 12.4, "atoms_from_its_middle_ang": ["Mo -0.54 -0.94 0.00", "Mo 0.54 0.94 0.00"], "nearest_slab_atoms_ang": ["S 1.55 -0.88 -1.16", "S -2.57 -0.60 -1.22", "S -0.75 2.54 -1.22", "Hf -0.60 -1.68 -2.70", "Hf 1.17 1.38 -2.69", "S -0.60 -3.78 -1.18", "S 2.99 2.43 -1.18"]}, "heaped": {"shape": "a line", "raised_atoms": 1, "distances_between_neighbours_ang": [2.12], "each_atom's_nearest_in_the_slab_ang": ["S 3.69", "S 2.38, S 2.38, S 2.40"], "heights_over_the_clean_slab's_highest_atom_but_H_ang": [3.09, 0.98], "largest_move_of_a_slab_atom_but_H_ang": 0.12, "bader_charge_e": 0.87, "atoms'_Hirshfeld_moments_muB": [3.2, -0.8], "moment_of_the_cell_muB": 2.0, "highest_filled_and_lowest_empty_level_on_the_mesh_from_the_vacuum_eV": [-4.67, -4.57], "binding_within_the_cluster_lifted_off_and_frozen_eV": 2.48, "binding_of_that_frozen_cluster_to_the_slab_eV": 2.66, "distance_to_its_periodic_image_ang": 14.5, "atoms_from_its_middle_ang": ["Mo 0.10 0.06 1.05", "Mo -0.10 -0.06 -1.05"], "nearest_slab_atoms_ang": ["S 1.77 -1.20 -1.99", "S -0.16 2.13 -1.99", "S -2.02 -1.17 -1.98", "Hf 1.72 0.99 -3.36", "Hf -0.13 -2.21 -3.46", "Hf -1.98 1.00 -3.46"]}, "reacted": {"shape": "a line", "distances_between_neighbours_ang": [2.27], "each_atom's_nearest_in_the_slab_ang": ["S 2.41, S 2.41", "S 2.41, S 2.41"], "heights_over_the_clean_slab's_highest_atom_but_H_ang": [0.82, 0.82], "slab_bonds_parted": {"Hf–S": 1}, "largest_move_of_a_slab_atom_but_H_ang": 1.28, "bader_charge_e": 0.88, "atoms'_Hirshfeld_moments_muB": [1.1, -1.1], "moment_of_the_cell_muB": 0.0, "highest_filled_and_lowest_empty_level_on_the_mesh_from_the_vacuum_eV": [-5.31, -4.63], "distance_to_its_periodic_image_ang": 12.3, "atoms_from_its_middle_ang": ["Mo 0.57 -0.98 0.00", "Mo -0.57 0.98 0.00"], "nearest_slab_atoms_ang": ["S 1.84 1.06 -0.01", "S -0.94 -2.65 -0.88", "S -2.76 0.51 -0.88", "S -0.94 3.68 -0.69", "S 2.72 -2.65 -0.68", "Hf -0.83 -0.48 -2.45", "Hf 2.71 -0.46 -2.03", "Hf 0.96 2.58 -2.03"]}}, "states_in_HSE06+D3(BJ)": {"flat": {"moment_of_the_cell_muB": 0.0, "highest_filled_and_lowest_empty_level_on_the_mesh_from_the_vacuum_eV": [-4.97, -4.22]}, "heaped": {"moment_of_the_cell_muB": 2.0, "highest_filled_and_lowest_empty_level_on_the_mesh_from_the_vacuum_eV": [-4.76, -4.4]}, "clean slab": {"band_edges_from_the_vacuum_on_a_3x3_mesh_through_Gamma_eV": [-7.02, -4.89]}, "D3's_part_of_heaped_less_flat_which_can_jump_with_coordination_eV": 0.27}, "lone_adatom": {"binding_against_the_free_atom_eV": {"r²SCAN+rVV10": 3.08, "PBEsol": 4.63, "rev-vdW-DF2": 4.08, "HSE06+D3(BJ)": 3.31}, "in_r²SCAN+rVV10": {"each_atom's_nearest_in_the_slab_ang": ["S 2.32, S 2.33, S 2.33"], "heights_over_the_clean_slab's_highest_atom_but_H_ang": [0.75], "largest_move_of_a_slab_atom_but_H_ang": 0.17, "bader_charge_e": 0.68, "atoms'_Hirshfeld_moments_muB": [0.0], "moment_of_the_cell_muB": 0.0, "highest_filled_and_lowest_empty_level_on_the_mesh_from_the_vacuum_eV": [-5.76, -4.69]}}, "free_atom's_unpaired_electrons": {"r²SCAN+rVV10": 6.0, "PBEsol": 6.0, "rev-vdW-DF2": 6.0, "HSE06+D3(BJ)": 6.0}, "bulk_metal_cohesive_energy_eV": {"r²SCAN+rVV10": 5.99, "PBEsol": 7.12, "rev-vdW-DF2": 6.76}, "clean_slab_in_r²SCAN+rVV10": {"band_edges_from_the_vacuum_on_a_3x3_mesh_through_Gamma_eV": [-6.71, -5.08]}, "notes_on_the_results": {"doubts": ["With 2 Mo a reacted structure lies lower in r²SCAN+rVV10, so the intact ones that the energies use are only metastable.", "The program questioned the state or energy of the heaped cluster in HSE06+D3(BJ) (dispersion_reference_change)."]}, "run_times": ["relaxations with a learned potential, and not DFT, 6 runs (49 to 50 atoms): 1 to 14 s each on one shared H100.", "search for a cluster's structures on the learned potential PET-MAD-S v1.6.0, 2 runs (49 to 50 atoms): 90 to 187 s each on 8 vCPUs (AMD EPYC, Intel Xeon).", "search for a cluster's structures on the learned potential PET-OMat-S v1.0.0, 2 runs (49 to 50 atoms): 76 to 206 s each on 8 vCPUs (AMD EPYC, Intel Xeon).", "r²SCAN+rVV10 points of a first look at a cluster, in the DFT code, 9 runs (49 to 50 atoms): 182 to 637 s each on 8 vCPUs (AMD EPYC, AMD EPYC 9755, Intel Xeon).", "r²SCAN+rVV10 points of a first look at a cluster (first steps chosen on PET-MAD-S v1.6.0, corrected to them), in the DFT code, 6 runs (49 to 50 atoms): 226 to 646 s each on 8 vCPUs (AMD EPYC, AMD EPYC 9755, Intel Xeon).", "r²SCAN+rVV10 points of a first look at a cluster (first steps chosen on PET-OMat-S v1.0.0, corrected to them), in the DFT code, 6 runs (49 to 50 atoms): 159 to 750 s each on 8 vCPUs (AMD EPYC, AMD EPYC 9755, Intel Xeon).", "r²SCAN+rVV10 points that relax a cluster (first steps chosen on PET-MAD-S v1.6.0, corrected to them), in the DFT code, 2 runs (50 atoms): 316 to 374 s each on 8 vCPUs (AMD EPYC, Intel Xeon).", "r²SCAN+rVV10 points that relax a cluster, in the DFT code, 2 runs (50 atoms): 274 to 285 s each on 8 vCPUs (AMD EPYC, Intel Xeon).", "r²SCAN+rVV10 points that relax a cluster (first steps chosen on PET-OMat-S v1.0.0, corrected to them), in the DFT code, 2 runs (49 to 50 atoms): 51 to 62 s each on 8 vCPUs (AMD EPYC, Intel Xeon).", "r²SCAN+rVV10 points that relax a cluster, with the search for lower states, in the DFT code (50 atoms): 1,391 s on 16 vCPUs (Intel Xeon).", "r²SCAN+rVV10 points that relax a cluster, with the search for lower states (first steps chosen on PET-MAD-S v1.6.0, corrected to them), in the DFT code (50 atoms): 953 s on 16 vCPUs (AMD EPYC 9755).", "r²SCAN+rVV10 points that relax a cluster, with the search for lower states (first steps chosen on PET-OMat-S v1.0.0, corrected to them), in the DFT code, 2 runs (49 to 50 atoms): 256 to 325 s each on 16 vCPUs (AMD EPYC).", "PBEsol points that relax a cluster, with the search for lower states, in the DFT code (50 atoms): 207 s on 16 vCPUs (AMD EPYC).", "rev-vdW-DF2 points that relax a cluster, with the search for lower states, in the DFT code (50 atoms): 185 s on 16 vCPUs (AMD EPYC).", "HSE06+D3(BJ) single point of a cluster on its slab, with the search for lower states, in the DFT code, 3 runs (49 to 50 atoms): 1,582 to 5,618 s each on 32 vCPUs (Intel Xeon).", "r²SCAN+rVV10 single points of a cluster lifted off its slab, with the search for lower states, in the DFT code, 2 runs (2 atoms): 113 to 132 s each on 8 vCPUs (AMD EPYC 9755, Intel Xeon).", "PBEsol points that relax a cluster, with the search for lower states (first steps chosen on PET-MAD-S v1.6.0, corrected to them), in the DFT code (50 atoms): 544 s on 16 vCPUs (AMD EPYC 9755).", "rev-vdW-DF2 points that relax a cluster, with the search for lower states (first steps chosen on PET-MAD-S v1.6.0, corrected to them), in the DFT code (50 atoms): 689 s on 16 vCPUs (Intel Xeon).", "r²SCAN+rVV10 scan of a sheet's lattice constant in the DFT code (3 atoms): 15 s on 8 vCPUs (AMD EPYC).", "r²SCAN+rVV10 relaxation of a clean slab (48 atoms): 117 s on 16 vCPUs (AMD EPYC).", "test of whether clusters break a slab's bonds, on the learned potential PET-MAD-S v1.6.0 (52 atoms): 66 s on 4 vCPUs (AMD EPYC).", "test of whether clusters break a slab's bonds, on the learned potential PET-OMat-S v1.0.0 (52 atoms): 94 s on 4 vCPUs (AMD EPYC).", "drawing of a cluster's random starts, 14 runs (49 to 54 atoms): 2 to 3 s each on 4 vCPUs (AMD EPYC, Intel Xeon).", "PBEsol scan of a sheet's lattice constant in the DFT code (3 atoms): 12 s on 8 vCPUs (AMD EPYC).", "PBEsol relaxation of a clean slab, 2 runs (48 atoms): 10 to 64 s each on 16 vCPUs (AMD EPYC).", "PBEsol points that relax a cluster, with the search for lower states (first steps chosen on PET-OMat-S v1.0.0, corrected to them), in the DFT code (49 atoms): 263 s on 16 vCPUs (AMD EPYC 9755).", "rev-vdW-DF2 scan of a sheet's lattice constant in the DFT code (3 atoms): 22 s on 8 vCPUs (AMD EPYC).", "rev-vdW-DF2 relaxation of a clean slab, 2 runs (48 atoms): 16 to 144 s each on 16 vCPUs (AMD EPYC).", "rev-vdW-DF2 points that relax a cluster, with the search for lower states (first steps chosen on PET-OMat-S v1.0.0, corrected to them), in the DFT code (49 atoms): 248 s on 16 vCPUs (AMD EPYC 9755).", "r²SCAN+rVV10 single point of a clean slab, with the search for lower states, in the DFT code (48 atoms): 104 s on 16 vCPUs (AMD EPYC).", "r²SCAN+rVV10 states of a free atom in the DFT code (1 atoms): 25 s on 8 vCPUs (AMD EPYC).", "r²SCAN+rVV10 relaxation of a bulk metal in the DFT code (1 atoms): 9 s on 8 vCPUs (AMD EPYC).", "r²SCAN+rVV10 single point of a clean slab, for its band edges, in the DFT code (48 atoms): 10 s on one H200.", "PBEsol single point of a clean slab, with the search for lower states, in the DFT code (48 atoms): 49 s on 16 vCPUs (AMD EPYC).", "PBEsol states of a free atom in the DFT code (1 atoms): 10 s on 8 vCPUs (AMD EPYC).", "PBEsol relaxation of a bulk metal in the DFT code (1 atoms): 7 s on 8 vCPUs (AMD EPYC).", "rev-vdW-DF2 single point of a clean slab, with the search for lower states, in the DFT code (48 atoms): 61 s on 16 vCPUs (AMD EPYC).", "rev-vdW-DF2 states of a free atom in the DFT code (1 atoms): 18 s on 8 vCPUs (AMD EPYC).", "rev-vdW-DF2 relaxation of a bulk metal in the DFT code (1 atoms): 7 s on 8 vCPUs (AMD EPYC).", "HSE06+D3(BJ) single point of a clean slab, with the search for lower states, in the DFT code (48 atoms): 37 s on one H200.", "HSE06+D3(BJ) states of a free atom in the DFT code (1 atoms): 21 s on 8 vCPUs (AMD EPYC).", "HSE06+D3(BJ) single point of a clean slab, for its band edges, in the DFT code (48 atoms): 12 s on one H200."]}